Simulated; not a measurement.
{"formula": "Y3Pd4Sn4", "space_group": "Immm", "property": "orbital make-up of the electronic states", "method": {"name": "r²SCAN, with Löwdin's projections of the states", "program": "our DFT code", "known_error": "In our tests on 61 crystals, our DFT code and VASP agreed within 0.05 eV on a centre and 1 point on a share nine times in ten, but another choice of orbitals often changes a share by 10 to 60% of itself, and typically moves a centre by 0.1 eV, or by 0.3 for an early metal's d and 0.7 for a metal's p."}, "notes": ["Our DFT code projects the states on free atoms' orbitals, made orthogonal by Löwdin's method, and our own script averages over energy, so counts and shares are approximate.", "A shell's centre is the mean energy of the middle 80% of its filled states, over all its element's atoms, and its marks are the means around their 10% and 90% points. Its count includes its share of the bonds, so a formally empty shell has one too.", "Energies are from the Fermi level, and states are counted down to −12 eV, or −17 for Y 4d, Sn 5s and Sn 5p. A shell may have gaps between its marks, so its centre is a mean and needn't be a level. Weight in a distant band can pull a mark far out, and the centre too.", "Densities of states are of both spins, and are converged to about 5%, except beside narrow peaks and in dips. Those at the Fermi level are averaged over about 0.1 eV, so beside a steep edge they take in its tail.", "The rest of the states lies in shells that aren't named, such as most elements' outer s, or in no orbital, as between the atoms. Most metals' empty p shells aren't projected on, so their neighbours' counts and shares take in part of that weight.", "The d shell of Y is wide enough to take in part of the neighbours' states, so its weight in the filled states and at the Fermi level can be too high.", "These states are calculated without spin–orbit coupling, which would split Sn 5p."], "caution": "The crystal's structure or ground state is in some doubt; see the notes after the results.", "values": {"filled_shells": {"Y 4d": {"electrons_per_atom": 2.0, "centre_eV": -2.4, "lower_mark_eV": -6.6, "upper_mark_eV": -0.4}, "Pd 4d": {"electrons_per_atom": 9.3, "centre_eV": -3.2, "lower_mark_eV": -4.5, "upper_mark_eV": -1.8}, "Sn 5s": {"electrons_per_atom": 1.3, "centre_eV": -7.96, "lower_mark_eV": -9.4, "upper_mark_eV": -3.3}, "Sn 5p": {"electrons_per_atom": 2.9, "centre_eV": -2.97, "lower_mark_eV": -5.3, "upper_mark_eV": -0.6}}, "states_at_the_fermi_level_per_eV_per_atom": 0.43, "mean_states_per_eV_per_atom_in_ranges_from_the_fermi_level": {"−1.5 to 0 eV": 0.5, "−0.3 to 0 eV": 0.42, "0 to 0.3 eV": 0.44, "0 to 1.5 eV": 0.46}, "shares_at_the_fermi_level_percent": {"Y 4d": 41, "Sn 5p": 28, "Pd 4d": 20, "Sn 5s": 2, "the rest": 9}, "states_at_the_fermi_level_per_eV_per_atom_of_its_element": {"Y 4d": 0.65, "Pd 4d": 0.24, "Sn 5s": 0.026, "Sn 5p": 0.33}}, "structure": {"cell": {"a": 3.69, "b": 4.682, "c": 27.806}, "sites": [["Y", "2a", 0, 0, 0], ["Y", "4j", 0.5, 0, 0.3538], ["Pd", "4i", 0, 0, 0.2624], ["Pd", "4j", 0.5, 0, 0.0949], ["Sn", "4i", 0, 0, 0.4485], ["Sn", "4j", 0.5, 0, 0.1906]], "relaxed_in": "r²SCAN", "starting_structure": "a guess, made by putting other elements into a known structure and scaling its cell"}, "ground_state": {"method": "r²SCAN", "program": "our DFT code", "energy_above_hull_meV_per_atom": 81, "magnetic_order": "none"}, "notes_on_the_results": {"notes": ["Within 1.5 eV of the Fermi level the density of states, per eV and atom and averaged over about 0.1 eV, is highest (0.66) at the lower end of that range. Within 1.5 eV of the Fermi level it is lowest (0.40) at +0.80 eV.", "The remaining notes are on the crystal's structure and ground state.", "The crystal's relaxation moved far from the starting structure."]}, "run_times": {"this_property": ["Our DFT code, r²SCAN single point with density of states (11 atoms, 10×10×10 k-mesh, 18×18×18 k-mesh for the density of states): 1.8 min on 16 vCPUs (AMD EPYC)."]}}